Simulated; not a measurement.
{"series": "The cleavage of fcc crystals on (1 1 1), with Mg on their sites, 1 in 4 cells", "what_changes": "the crystal", "about": "These values are gathered from the members' own records, and the series may have further members that aren't given here. A pair of members is compared in the methods that have both. The methods disagree on it if two put it in opposite orders, each by more than any stated margin, and it's otherwise too close to tell if one is within that margin. Signs are counted likewise. A percentage is null where the mean size is within the margin. Agreement between methods doesn't show that they're right.", "quantities": [{"quantity": "the change in the relaxed work of separation, in eV for each guest", "methods_and_checks": ["The work of separation is the energy to part the crystal at a cut, per unit area, and so is the sum of the two new faces' energies. The rigid one moves the two sides apart with no atom relaxed, and the traction is its slope with the opening. The relaxed work's change for each guest is the guest's energy on the new face less that in the crystal, which is the segregation energy in Rice and Wang's theory of embrittlement. A negative one weakens the crystal. The number of guests is fixed, as in a fast fracture, and every cell is neutral. r²SCAN relaxed a member in VASP 6.6.1 (a patched build), and any other functional is a single point on its structures, strained to its own lattice but for HSE06 and r²SCAN+rVV10. On the cases calculated so far, the main method missed its check against published measurements, most of them taken from abstracts or at second hand: against solutes' measured enthalpies of segregation to elements' surfaces, the sign was right in 63 of 69. The size was off by 85% (0.33 eV) at the median of 30, and typically 1.7 times the measured one, and the order was right in 87% of the pairs whose measurements differ by over 30%."], "members": [{"member": "Al", "r2SCAN": -0.31, "PBEsol": -0.31, "RPBE": -0.28, "r2SCAN+rVV10": -0.33}, {"member": "Cu", "r2SCAN": -0.66, "PBEsol": -0.7, "RPBE": -0.39, "r2SCAN+rVV10": -0.75}, {"member": "Rh", "note": "From either of two starts, a single point for PBEsol's value kept under half the moments of the state that it repeats, so it may be another magnetic state's. From either of two starts, a single point for RPBE's value kept under half the moments of the state that it repeats, so it may be another magnetic state's. r²SCAN gave the host's atoms at the faces moments of up to 0.39 μB, though the crystal isn't a magnet. It tends to overstate metals' magnetism.", "r2SCAN": -0.39, "PBEsol": -0.54, "RPBE": -0.33, "r2SCAN+rVV10": -0.52}, {"member": "Ir", "r2SCAN": -0.27, "PBEsol": -0.42, "RPBE": -0.25, "r2SCAN+rVV10": -0.4}], "agreement": {"margin": 0.03, "all methods": {"on_each_member's_sign": {"agree": 4, "disagree": 0}, "on_each_pair's_order": {"agree": 5, "disagree": 1}}, "PBEsol against r2SCAN": {"on_each_member's_sign": {"agree": 4, "disagree": 0}, "on_each_pair's_order": {"agree": 5, "disagree": 1}, "mean_difference": -0.085, "mean_absolute_difference_as_percent_of_the_mean_size": 20.9, "mean_absolute_difference_in_changes_between_members_as_percent_of_their_mean_size": 44.8}, "RPBE against r2SCAN": {"on_each_member's_sign": {"agree": 4, "disagree": 0}, "on_each_pair's_order": {"agree": 5, "disagree": 0, "too_close_to_tell": 1}, "mean_difference": 0.095, "mean_absolute_difference_as_percent_of_the_mean_size": 23.3, "mean_absolute_difference_in_changes_between_members_as_percent_of_their_mean_size": 62.4}, "r2SCAN+rVV10 against r2SCAN": {"on_each_member's_sign": {"agree": 4, "disagree": 0}, "on_each_pair's_order": {"agree": 5, "disagree": 1}, "mean_difference": -0.0925, "mean_absolute_difference_as_percent_of_the_mean_size": 22.7, "mean_absolute_difference_in_changes_between_members_as_percent_of_their_mean_size": 29.6}}}, {"quantity": "the change in the peak of the rigid traction, in per cent", "methods_and_checks": ["The work of separation is the energy to part the crystal at a cut, per unit area, and so is the sum of the two new faces' energies. The rigid one moves the two sides apart with no atom relaxed, and the traction is its slope with the opening. The relaxed work's change for each guest is the guest's energy on the new face less that in the crystal, which is the segregation energy in Rice and Wang's theory of embrittlement. A negative one weakens the crystal. The number of guests is fixed, as in a fast fracture, and every cell is neutral. r²SCAN relaxed a member in VASP 6.6.1 (a patched build), and any other functional is a single point on its structures, strained to its own lattice but for HSE06 and r²SCAN+rVV10. On the cases calculated so far, the main method missed its check against published measurements, most of them taken from abstracts or at second hand: against solutes' measured enthalpies of segregation to elements' surfaces, the sign was right in 63 of 69. The size was off by 85% (0.33 eV) at the median of 30, and typically 1.7 times the measured one, and the order was right in 87% of the pairs whose measurements differ by over 30%."], "members": [{"member": "Al", "r2SCAN": -8.7, "PBEsol": -6.4, "RPBE": -7.8, "r2SCAN+rVV10": -8.2}, {"member": "Cu", "r2SCAN": -8.3, "PBEsol": -9.4, "RPBE": -7.8, "r2SCAN+rVV10": -8.4}, {"member": "Rh", "note": "From either of two starts, a single point for PBEsol's value kept under half the moments of the state that it repeats, so it may be another magnetic state's. From either of two starts, a single point for RPBE's value kept under half the moments of the state that it repeats, so it may be another magnetic state's. r²SCAN gave the host's atoms at the faces moments of up to 0.39 μB, though the crystal isn't a magnet. It tends to overstate metals' magnetism.", "r2SCAN": -6.4, "PBEsol": -8.4, "RPBE": -7.7, "r2SCAN+rVV10": -6.8}, {"member": "Ir", "r2SCAN": -4.8, "PBEsol": -6.5, "RPBE": -6.0, "r2SCAN+rVV10": -5.1}], "agreement": {"margin": 1.0, "all methods": {"on_each_member's_sign": {"agree": 4, "disagree": 0}, "on_each_pair's_order": {"agree": 2, "disagree": 1, "too_close_to_tell": 3}}, "PBEsol against r2SCAN": {"on_each_member's_sign": {"agree": 4, "disagree": 0}, "on_each_pair's_order": {"agree": 2, "disagree": 1, "too_close_to_tell": 3}, "mean_difference": -0.625, "mean_absolute_difference_as_percent_of_the_mean_size": 25.2, "mean_absolute_difference_in_changes_between_members_as_percent_of_their_mean_size": 99.3}, "RPBE against r2SCAN": {"on_each_member's_sign": {"agree": 4, "disagree": 0}, "on_each_pair's_order": {"agree": 3, "disagree": 0, "too_close_to_tell": 3}, "mean_difference": -0.275, "mean_absolute_difference_as_percent_of_the_mean_size": 13.8, "mean_absolute_difference_in_changes_between_members_as_percent_of_their_mean_size": 61.0}, "r2SCAN+rVV10 against r2SCAN": {"on_each_member's_sign": {"agree": 4, "disagree": 0}, "on_each_pair's_order": {"agree": 5, "disagree": 0, "too_close_to_tell": 1}, "mean_difference": -0.075, "mean_absolute_difference_as_percent_of_the_mean_size": 4.6, "mean_absolute_difference_in_changes_between_members_as_percent_of_their_mean_size": 21.3}}}]}